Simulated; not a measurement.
{"series": "The (110) films of CoSi2 (fluorite), with Cl on the upper face", "what_changes": "the thickness", "about": "These values are gathered from the members' own records, and the series may have further members that aren't given here. A pair of members is compared in the methods that have both. The methods disagree on it if two put it in opposite orders, each by more than any stated margin, and it's otherwise too close to tell if one is within that margin. Signs are counted likewise. A percentage is null where the mean size is within the margin. Agreement between methods doesn't show that they're right.", "quantities": [{"quantity": "the ballistic conductance per area along [1-10], in 1/(fΩ m²)", "methods_and_checks": ["Plane-wave DFT in VASP, for perfect, free-standing cuts through the crystal, relaxed in r²SCAN, and scaled to each other method's lattice. The cover has one atom in each repeat of the bare film, or 5.0 per nm². It's perfectly ordered, so it changes the bands but scatters nothing. Its atoms lie 3.8 Å apart, in rows that are 5.3 Å apart and run at 0° to [1-10] and 90° to [001]. Sizes are nominal. The ballistic conductance counts the open channels at 300 K, and isn't a resistivity. It hasn't been checked against measurements."], "members": [{"member": "0.75 nm, of Co4ClSi8", "r²SCAN": 0.519, "PBEsol": 0.518, "RPBE": 0.487}, {"member": "1.13 nm, of Co6ClSi12", "r²SCAN": 0.573, "PBEsol": 0.581, "RPBE": 0.559}], "agreement": {"margin": 0.02, "all methods": {"on_each_member's_sign": {"agree": 2, "disagree": 0}, "on_each_pair's_order": {"agree": 1, "disagree": 0}}, "PBEsol against r²SCAN": {"on_each_member's_sign": {"agree": 2, "disagree": 0}, "on_each_pair's_order": {"agree": 1, "disagree": 0}, "mean_difference": 0.0035, "mean_absolute_difference_as_percent_of_the_mean_size": 0.8, "mean_absolute_difference_in_changes_between_members_as_percent_of_their_mean_size": 16.7}, "RPBE against r²SCAN": {"on_each_member's_sign": {"agree": 2, "disagree": 0}, "on_each_pair's_order": {"agree": 1, "disagree": 0}, "mean_difference": -0.023, "mean_absolute_difference_as_percent_of_the_mean_size": 4.2, "mean_absolute_difference_in_changes_between_members_as_percent_of_their_mean_size": 33.3}}}, {"quantity": "the ballistic conductance per area along [001], in 1/(fΩ m²)", "methods_and_checks": ["Plane-wave DFT in VASP, for perfect, free-standing cuts through the crystal, relaxed in r²SCAN, and scaled to each other method's lattice. The cover has one atom in each repeat of the bare film, or 5.0 per nm². It's perfectly ordered, so it changes the bands but scatters nothing. Its atoms lie 3.8 Å apart, in rows that are 5.3 Å apart and run at 0° to [1-10] and 90° to [001]. Sizes are nominal. The ballistic conductance counts the open channels at 300 K, and isn't a resistivity. It hasn't been checked against measurements."], "members": [{"member": "0.75 nm, of Co4ClSi8", "r²SCAN": 0.377, "PBEsol": 0.377, "RPBE": 0.364}, {"member": "1.13 nm, of Co6ClSi12", "r²SCAN": 0.332, "PBEsol": 0.341, "RPBE": 0.326}], "agreement": {"margin": 0.02, "all methods": {"on_each_member's_sign": {"agree": 2, "disagree": 0}, "on_each_pair's_order": {"agree": 1, "disagree": 0}}, "PBEsol against r²SCAN": {"on_each_member's_sign": {"agree": 2, "disagree": 0}, "on_each_pair's_order": {"agree": 1, "disagree": 0}, "mean_difference": 0.0045, "mean_absolute_difference_as_percent_of_the_mean_size": 1.3, "mean_absolute_difference_in_changes_between_members_as_percent_of_their_mean_size": 20.0}, "RPBE against r²SCAN": {"on_each_member's_sign": {"agree": 2, "disagree": 0}, "on_each_pair's_order": {"agree": 1, "disagree": 0}, "mean_difference": -0.0095, "mean_absolute_difference_as_percent_of_the_mean_size": 2.7, "mean_absolute_difference_in_changes_between_members_as_percent_of_their_mean_size": 15.6}}}, {"quantity": "the adsorption energy over half a molecule, in eV", "methods_and_checks": ["Plane-wave DFT in VASP, for perfect, free-standing cuts through the crystal, relaxed in r²SCAN, and scaled to each other method's lattice. The cover has one atom in each repeat of the bare film, or 5.0 per nm². It's perfectly ordered, so it changes the bands but scatters nothing. Its atoms lie 3.8 Å apart, in rows that are 5.3 Å apart and run at 0° to [1-10] and 90° to [001]. Sizes are nominal. The ballistic conductance counts the open channels at 300 K, and isn't a resistivity. It hasn't been checked against measurements."], "members": [{"member": "0.75 nm, of Co4ClSi8", "r²SCAN": -1.98, "PBEsol": -1.9, "RPBE": -1.53}, {"member": "1.13 nm, of Co6ClSi12", "r²SCAN": -1.99, "PBEsol": -1.91, "RPBE": -1.54}], "agreement": {"margin": 0.03, "all methods": {"on_each_member's_sign": {"agree": 2, "disagree": 0}, "on_each_pair's_order": {"agree": 0, "disagree": 0, "too_close_to_tell": 1}}, "PBEsol against r²SCAN": {"on_each_member's_sign": {"agree": 2, "disagree": 0}, "on_each_pair's_order": {"agree": 0, "disagree": 0, "too_close_to_tell": 1}, "mean_difference": 0.08, "mean_absolute_difference_as_percent_of_the_mean_size": 4.0, "mean_absolute_difference_in_changes_between_members_as_percent_of_their_mean_size": null}, "RPBE against r²SCAN": {"on_each_member's_sign": {"agree": 2, "disagree": 0}, "on_each_pair's_order": {"agree": 0, "disagree": 0, "too_close_to_tell": 1}, "mean_difference": 0.45, "mean_absolute_difference_as_percent_of_the_mean_size": 22.7, "mean_absolute_difference_in_changes_between_members_as_percent_of_their_mean_size": null}}}]}